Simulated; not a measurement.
{"title": "B dissolved in NiAl, between its sites and at its vacancies", "series": ["B in intermetallic compounds, at vacancies", "B in intermetallic compounds, between the sites", "Light impurities in NiAl, at Al vacancies", "Light impurities in NiAl, at Ni vacancies", "Light impurities in NiAl, between the sites"], "method": "Plane-wave PAW DFT in VASP 6.6.1, in a neutral periodic cell of the ideal crystal, of fixed size, with no spin–orbit coupling. The supercells have no spin, though PBEsol tested the guest's main structures for a moment. The learned potentials PET-OMat-S 1.0 and PET-MAD-S 1.6 proposed structures and shaped the optimiser's steps, and give none of the values. r²SCAN relaxed them with quicker settings: a coarse 2×2×2 k-mesh, a smearing of 0.2 eV, a cutoff of 400 eV, and softer PAW datasets, some with fewer semicore shells. Those also gave the guest's force constants, by central differences with the host held still. Its final energies are single points at 500 eV, with the recommended or harder datasets, on a 5×5×5 mesh in the coarse mesh's density (Harris's energy), extrapolated from a smearing of 0.1 eV to none. For those each structure was given any symmetry that it had within 0.1 Å, and stretched to those datasets' lattice, which was relaxed at 800 eV. r²SCAN+rVV10, PBEsol and RPBE gave single points at those structures on the coarse mesh, stretched to each one's own lattice (for r²SCAN+rVV10 only to first order, by the pressure), and take r²SCAN's correction for the mesh and its force constants. Each relaxed its own gases and elements.", "search": "Each potential relaxed the guest from starts all over the crystal and within 2.8 Å of each vacancy, and shook the lowest forms. Forms with a neighbour of another element in the vacancy, and the guest at that neighbour's site, were also sought. r²SCAN screened the unlike low ones by single points, and relaxed the likeliest. A lower form can be missed, and the guest meets no other defect or guest. Twenty random cases were searched again, harder and from another seed but with the same potentials. They gave no lower interstitial, and one trap that was 0.04 eV lower. ", "definitions": "A solution energy is that of putting one guest atom in the crystal, in the lowest form found, and is positive where that costs energy. It's static unless it has the zero-point energies, of the guest and the gas alone. At a vacancy the guest may take the empty site or lie beside it, and the removed atom joins its own pure element (face-centred cubic Al; face-centred cubic Ni), so those energies are lower in a crystal that is poor in that element, and the sites are not for one equilibrium. A binding energy is that gained when an interstitial guest meets a vacancy that is already there. A solubility is the guests per host atom in equilibrium with 1 bar of each named gas, for an ideal gas and guests that don't meet. Above about −2 it only says how far the guest's activity must fall for the solution to be dilute, and any compound that the guest forms with the host would cap it. Values at a temperature count the guest's own harmonic vibrations and its equivalent places, but not the host's vibrations, expansion, melting or changes of phase, which can be worth a decade or two. A relaxation volume is the defect's swelling of the crystal at a fixed shape: the rise in the cell's pressure times its volume, over the bulk modulus for an even scaling of the perfect crystal. A free crystal's can differ much where the crystal is anisotropic or its atoms shift under pressure, and a small one even in sign. The strain energy is roughly what the even swelling would release, and hasn't been taken off.", "known_errors": "We found no sound measurement for this sort of guest and host, so these values are unchecked. In tests, a still finer mesh moved solution and binding energies by up to 0.07 eV (6%) in eight cases, harder datasets at 600 eV by up to 0.04 eV (1%) in six, and a self-consistent density moved five solution energies by up to 0.03 eV (1%). Seventeen metals' vacancies were within 3% of a second program's. The fine mesh's own correction can be 0.6 eV (20 to 60%), so the other methods, which borrow it, aren't wholly independent. The cell's size wasn't tested. Relaxation volumes come from the coarse mesh, and were up to 12% off for five interstitials, and probably about 20% for copper's vacancy, though one doubtful test gave 50%.", "host": {"name": "NiAl", "structure": "CsCl type", "space_group": "Pm-3m (221)", "r²SCAN lattice constants, Å": [2.862, 2.862, 2.862], "r²SCAN bulk modulus, under a uniform stretch with no relaxation, GPa": 180, "supercell": "108 sites, about 12 Å or more from their images", "formation energy, eV per atom": {"r²SCAN": -0.69, "r²SCAN+rVV10": -0.69, "PBEsol": -0.68, "RPBE": -0.64}, "r²SCAN mean Bader charges, e": {"Ni": -1.88, "Al": 1.88}}, "forms": {"as an interstitial": {"solution energy, eV": {"from α-rhombohedral B": {"static": {"r²SCAN": 2.94, "r²SCAN+rVV10": 2.97, "PBEsol": 2.79, "RPBE": 2.61}}, "from B₂H₆, leaving H₂": {"static": {"r²SCAN": 3.06, "r²SCAN+rVV10": 3.0, "PBEsol": 2.85, "RPBE": 2.75}, "with zero-point energies": {"r²SCAN": 2.74, "r²SCAN+rVV10": 2.68, "PBEsol": 2.54, "RPBE": 2.45}}}, "agreement": "r²SCAN, r²SCAN+rVV10, PBEsol and RPBE put the static solution energy from α-rhombohedral B from 2.61 to 2.97 eV, a spread of 12% of r²SCAN's value.", "log₁₀ of the solubility in this form": {"under B₂H₆ and H₂": {"100 °C": {"r²SCAN": -33.6, "r²SCAN+rVV10": -32.8, "PBEsol": -30.8, "RPBE": -29.6}, "400 °C": {"r²SCAN": -16.3, "r²SCAN+rVV10": -15.8, "PBEsol": -14.8, "RPBE": -14.1}, "800 °C": {"r²SCAN": -8.2, "r²SCAN+rVV10": -7.9, "PBEsol": -7.2, "RPBE": -6.8}}}, "r²SCAN's lowest form": {"form": "The guest lies 1.43 Å from the nearest site, which is one of Ni.", "guest's nearest atoms' distances, Å": {"Ni": [1.79, 1.79], "Al": [2.13, 2.13, 2.13, 2.13]}, "guest's Bader charge, e": -1.7, "guest's Bader volume, Å³": 12.8, "quanta of the guest's vibrations, meV": [70, 70, 112], "relaxation volume, Å³": 12.1, "strain energy of the fixed cell, eV": 0.07, "atoms around the guest (x y z from it, Å)": "Ni 0.00 0.00 1.79; Ni 0.00 0.00 -1.79; Al -1.50 -1.50 0.00; Al 1.50 1.50 0.00; Al -1.50 1.50 0.00; Al 1.50 -1.50 0.00; Ni -2.86 0.00 -1.45; Ni 0.00 -2.86 -1.45; Ni -2.86 0.00 1.45; Ni 0.00 -2.86 1.45; Ni 2.86 0.00 -1.45; Ni 0.00 2.86 -1.45; Ni 2.86 0.00 1.45; Ni 0.00 2.86 1.45"}}, "at the Al vacancy": {"lone vacancy's formation energy, eV": {"r²SCAN": 2.31, "r²SCAN+rVV10": 2.35, "PBEsol": 2.21, "RPBE": 2.06}, "solution energy, with the making of the vacancy, eV": {"from α-rhombohedral B": {"static": {"r²SCAN": 2.34, "r²SCAN+rVV10": 2.31, "PBEsol": 2.12, "RPBE": 2.21}}, "from B₂H₆, leaving H₂": {"static": {"r²SCAN": 2.47, "r²SCAN+rVV10": 2.34, "PBEsol": 2.17, "RPBE": 2.35}, "with zero-point energies": {"r²SCAN": 2.07, "r²SCAN+rVV10": 1.95, "PBEsol": 1.78, "RPBE": 1.97}}}, "binding energy, eV": {"static": {"r²SCAN": 2.91, "r²SCAN+rVV10": 3.0, "PBEsol": 2.88, "RPBE": 2.46}, "with zero-point energies": {"r²SCAN": 2.99, "r²SCAN+rVV10": 3.09, "PBEsol": 2.97, "RPBE": 2.54}}, "agreement": "r²SCAN, r²SCAN+rVV10, PBEsol and RPBE put the static binding energy from 2.46 to 3.00 eV, a spread of 19% of r²SCAN's value.", "log₁₀ of the vacancies per host atom that would trap half of the guests": {"100 °C": {"r²SCAN": -39.9, "r²SCAN+rVV10": -41.2, "PBEsol": -39.6, "RPBE": -33.8}, "400 °C": {"r²SCAN": -22.2, "r²SCAN+rVV10": -22.9, "PBEsol": -22.0, "RPBE": -18.8}, "800 °C": {"r²SCAN": -14.0, "r²SCAN+rVV10": -14.5, "PBEsol": -13.9, "RPBE": -11.9}}, "the lone vacancy, in r²SCAN": "Its lowest form found isn't the plain one. Site with no atom of its own within 0.7 Å: Ni (2.5 Å from the emptied site). An atom of Ni (0.1 Å from the emptied site) stands on a site of Al.", "in r²SCAN": {"form": "The guest is on a site of Al, 0.0 Å from its centre.", "guest's nearest atoms' distances, Å": {"Ni": [2.28, 2.28, 2.28, 2.28, 2.28, 2.28, 2.28, 2.28], "Al": [2.91, 2.91, 2.91, 2.91, 2.91, 2.91]}, "guest's Bader charge, e": -0.27, "guest's Bader volume, Å³": 9.0, "quanta of the guest's vibrations, meV": [28, 28, 28], "relaxation volume, Å³": -6.9, "strain energy of the fixed cell, eV": 0.02, "atoms around the guest (x y z from it, Å)": "Ni 1.31 -1.31 -1.31; Ni -1.31 1.31 -1.31; Ni 1.31 1.31 1.31; Ni -1.31 -1.31 -1.31; Ni 1.31 -1.31 1.31; Ni -1.31 1.31 1.31; Ni -1.31 -1.31 1.31; Ni 1.31 1.31 -1.31; Al -2.91 0.00 0.00; Al 0.00 0.00 2.91; Al 0.00 -2.91 0.00; Al 0.00 0.00 -2.91; Al 2.91 0.00 0.00; Al 0.00 2.91 0.00"}}, "at the Ni vacancy": {"lone vacancy's formation energy, eV": {"r²SCAN": 1.12, "r²SCAN+rVV10": 1.15, "PBEsol": 1.15, "RPBE": 1.06}, "solution energy, with the making of the vacancy, eV": {"from α-rhombohedral B": {"static": {"r²SCAN": 2.73, "r²SCAN+rVV10": 2.7, "PBEsol": 2.67, "RPBE": 2.65}}, "from B₂H₆, leaving H₂": {"static": {"r²SCAN": 2.86, "r²SCAN+rVV10": 2.74, "PBEsol": 2.73, "RPBE": 2.79}, "with zero-point energies": {"r²SCAN": 2.47, "r²SCAN+rVV10": 2.35, "PBEsol": 2.34, "RPBE": 2.41}}}, "binding energy, eV": {"static": {"r²SCAN": 1.32, "r²SCAN+rVV10": 1.41, "PBEsol": 1.26, "RPBE": 1.02}, "with zero-point energies": {"r²SCAN": 1.39, "r²SCAN+rVV10": 1.49, "PBEsol": 1.34, "RPBE": 1.1}}, "agreement": "r²SCAN, r²SCAN+rVV10, PBEsol and RPBE put the static binding energy from 1.02 to 1.41 eV, a spread of 30% of r²SCAN's value.", "log₁₀ of the vacancies per host atom that would trap half of the guests": {"100 °C": {"r²SCAN": -19.1, "r²SCAN+rVV10": -20.4, "PBEsol": -18.4, "RPBE": -15.1}, "400 °C": {"r²SCAN": -11.0, "r²SCAN+rVV10": -11.7, "PBEsol": -10.6, "RPBE": -8.8}, "800 °C": {"r²SCAN": -7.2, "r²SCAN+rVV10": -7.7, "PBEsol": -7.0, "RPBE": -5.8}}, "in r²SCAN": {"form": "The guest is on a site of Ni, 0.0 Å from its centre.", "guest's nearest atoms' distances, Å": {"Al": [2.43, 2.43, 2.43, 2.43, 2.43, 2.43, 2.43, 2.43], "Ni": [2.9, 2.9, 2.9, 2.9, 2.9, 2.9]}, "guest's Bader charge, e": -1.96, "guest's Bader volume, Å³": 16.4, "quanta of the guest's vibrations, meV": [33, 33, 33], "relaxation volume, Å³": -2.6, "strain energy of the fixed cell, eV": 0.0, "atoms around the guest (x y z from it, Å)": "Al -1.41 1.41 1.41; Al 1.41 -1.41 1.41; Al -1.41 -1.41 -1.41; Al -1.41 -1.41 1.41; Al 1.41 1.41 -1.41; Al 1.41 1.41 1.41; Al -1.41 1.41 -1.41; Al 1.41 -1.41 -1.41; Ni 0.00 0.00 2.90; Ni -2.90 0.00 0.00; Ni 0.00 -2.90 0.00; Ni 2.90 0.00 0.00; Ni 0.00 0.00 -2.90; Ni 0.00 2.90 0.00"}}}, "run_times": ["a perfect crystal, relaxed in r²SCAN in VASP, 5 runs (1 to 12 atoms): 49 to 417 s each on 32 vCPUs (AMD EPYC, Intel Xeon).", "a perfect crystal, relaxed in PBEsol in VASP, 4 runs (1 to 12 atoms): 27 to 209 s each on 32 vCPUs (AMD EPYC, Intel Xeon).", "a perfect crystal, relaxed in RPBE in VASP, 4 runs (1 to 12 atoms): 27 to 324 s each on 32 vCPUs (AMD EPYC, Intel Xeon).", "a perfect crystal, relaxed in r²SCAN+rVV10 in VASP, 4 runs (1 to 12 atoms): 52 to 400 s each on 32 vCPUs (AMD EPYC, Intel Xeon).", "a reference gas, relaxed in r²SCAN in VASP, with its vibrations, 2 runs (2 to 8 atoms): 197 to 926 s each on 16 vCPUs (AMD EPYC).", "a reference gas, relaxed in PBEsol in VASP, with its vibrations, 2 runs (2 to 8 atoms): 195 to 347 s each on 16 vCPUs (AMD EPYC).", "a reference gas, relaxed in RPBE in VASP, with its vibrations, 2 runs (2 to 8 atoms): 90 to 338 s each on 16 vCPUs (AMD EPYC).", "a reference gas, relaxed in r²SCAN+rVV10 in VASP, with its vibrations, 2 runs (2 to 8 atoms): 550 to 2,376 s each on 16 vCPUs (AMD EPYC).", "single points in r²SCAN and r²SCAN+rVV10 in VASP, with Bader charges by critic2, and r²SCAN's levels on the fine mesh, 8 runs (107 to 109 atoms): 1,368 to 4,968 s each on 32 vCPUs (AMD EPYC, Intel Xeon).", "a PBEsol single point in VASP, on the coarse mesh, 8 runs (107 to 109 atoms): 462 to 887 s each on 16 vCPUs (AMD EPYC, Intel Xeon).", "a RPBE single point in VASP, on the coarse mesh, 8 runs (107 to 109 atoms): 434 to 1,090 s each on 16 vCPUs (AMD EPYC, Intel Xeon).", "a search for forms and paths with the learned potential PET-OMat-S 1.0, which only proposes structures (109 atoms): 1,185 s on 8 vCPUs (AMD EPYC).", "a search for forms and paths with the learned potential PET-MAD-S 1.6, which only proposes structures (109 atoms): 657 s on 8 vCPUs (AMD EPYC).", "the choice of the next runs, with any further paths from the learned potential PET-OMat-S 1.0, 16 runs: 2 to 201 s each on 4 vCPUs (AMD EPYC, Intel Xeon).", "a r²SCAN single point in VASP, to screen a proposed structure, 35 runs (107 to 109 atoms): 465 to 1,919 s each on 16 vCPUs (AMD EPYC, Intel Xeon).", "a r²SCAN relaxation in VASP, with the guest's force constants, 6 runs (108 to 109 atoms): 1,220 to 2,367 s each on 32 vCPUs (AMD EPYC, Intel Xeon).", "a r²SCAN search for a saddle in VASP, with the guest's force constants and a descent to its ends, 5 runs (109 atoms): 1,742 to 5,534 s each on 32 vCPUs (AMD EPYC).", "a r²SCAN search for a saddle in VASP, from an elastic band, with the guest's force constants and a descent to its ends (109 atoms): 10,463 s on 32 vCPUs (AMD EPYC).", "PBEsol single points in VASP, with and without spin, 4 runs (108 to 109 atoms): 1,261 to 1,429 s each on 16 vCPUs (AMD EPYC, Intel Xeon).", "a search for single sites' forms with the learned potential PET-MAD-S 1.6, which only proposes structures, 2 runs (107 atoms): 246 to 371 s each on 4 vCPUs (AMD EPYC).", "a search for single sites' forms with the learned potential PET-OMat-S 1.0, which only proposes structures, 2 runs (107 atoms): 236 to 317 s each on 4 vCPUs (AMD EPYC).", "a r²SCAN relaxation in VASP, 2 runs (107 atoms): 1,258 to 2,223 s each on 32 vCPUs (AMD EPYC).", "a search for the guest's forms at a vacancy with the learned potential PET-OMat-S 1.0, which only proposes structures, 4 runs (108 atoms): 78 to 203 s each on 8 vCPUs (AMD EPYC, Intel Xeon).", "a search for the guest's forms at a vacancy with the learned potential PET-MAD-S 1.6, which only proposes structures, 2 runs (108 atoms): 200 to 408 s each on 8 vCPUs (AMD EPYC)."]}